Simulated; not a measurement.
{"formula": "Ca6Cu3N5", "space_group": "P4_2mc", "property": "orbital make-up of the electronic states", "method": {"name": "r²SCAN, with Löwdin's projections of the states", "program": "our DFT code", "known_error": "In our tests on 61 crystals, our DFT code and VASP agreed within 0.05 eV on a centre and 1 point on a share nine times in ten, but another choice of orbitals often changes a share by 10 to 60% of itself, and typically moves a centre by 0.1 eV, or by 0.3 for an early metal's d and 0.7 for a metal's p."}, "notes": ["Our DFT code projects the states on free atoms' orbitals, made orthogonal by Löwdin's method, and our own script averages over energy, so counts and shares are approximate.", "A shell's centre is the mean energy of the middle 80% of its filled states, over all its element's atoms, and its marks are the means around their 10% and 90% points. Its count includes its share of the bonds, so a formally empty shell has one too.", "What a shell has below the lowest energy that is counted, as in the 2s bands of N, O and F, is left out, so its count can be short.", "Energies are from the valence-band top, and states are counted down to −12 eV. A shell may have gaps between its marks, so its centre is a mean and needn't be a level. Weight in a distant band can pull a mark far out, and the centre too.", "The shares of the highest filled and the lowest empty state are means over any states that are degenerate with them. Those within 0.3 eV can differ, since a flatter band nearby can outweigh that state.", "The empty d shell of Ca is projected on for the shares, and not for the counts.", "The d shell of Ca is wide enough to take in part of the neighbours' states, so its weight in the filled states can be too high.", "The remaining notes are on the crystal's structure and ground state.", "The gap in r²SCAN is typically 20 to 30% too narrow, by our tests."], "caution": "Some of these results are doubtful; see the notes after them.", "values": {"filled_shells": {"Cu 3d": {"electrons_per_atom": 9.5, "centre_eV": -2.82, "lower_mark_eV": -4.1, "upper_mark_eV": -1.0}, "N 2p": {"electrons_per_atom": 4.8, "centre_eV": -2.1, "lower_mark_eV": -4.2, "upper_mark_eV": -0.3}}, "shares_within_0.3_eV_of_the_valence_band_top_percent": {"N 2p": 54, "Cu 3d": 30, "Ca 3d": 12, "the rest": 4}, "shares_within_0.3_eV_of_the_conduction_band_bottom_percent": {"Ca 3d": 44, "N 2p": 6, "Cu 3d": 5, "the rest": 45}, "shares_of_the_highest_filled_state_percent": {"N 2p": 62, "Cu 3d": 30, "Ca 3d": 5, "the rest": 4}, "shares_of_the_lowest_empty_state_percent": {"Ca 3d": 35, "Cu 3d": 8, "N 2p": 4, "the rest": 54}}, "structure": {"cell": {"a": 8.186, "c": 6.893}, "sites": [["Ca", "2a", 0, 0, 0], ["Ca", "2c", 0, 0.5, 0.0285], ["Ca", "8f", 0.2663, 0.3007, 0.7223], ["Cu", "2b", 0.5, 0.5, 0.4834], ["Cu", "4d", 0.3555, 0, 0.9435], ["N", "2c", 0, 0.5, 0.6535], ["N", "4d", 0.215, 0, 0.7359], ["N", "4e", 0.2795, 0.5, 0.9958]], "relaxed_in": "r²SCAN", "starting_structure": "a guess, made by putting other elements into another crystal's structure, and relaxing or resizing it with learned potentials"}, "ground_state": {"method": "r²SCAN", "program": "our DFT code", "energy_above_hull_meV_per_atom": 12, "magnetic_order": "none"}, "notes_on_the_results": {"notes": ["The rest of the states lies in shells that aren't named, such as most elements' outer s, or in no orbital, as between the atoms. At the conduction-band bottom it is so large that the named shells are a poor description. Most metals' empty p shells aren't projected on, so their neighbours' counts and shares take in part of that weight."]}, "run_times": {"this_property": ["Our DFT code, r²SCAN single point with density of states, 2 runs (28 atoms, 36 k-points, 392-point k-mesh for the density of states): 62 to 73 s each on 16 vCPUs (AMD EPYC).", "Of these, the runs added for the analysis of the shells (methods run: r²SCAN) used 19 vCPU-minutes.", "Of these, the runs added for the analysis of the band edges (methods run: r²SCAN) used 17 vCPU-minutes.", "A calculation may also rest on runs that weren't added for it."]}}